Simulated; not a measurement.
{"material": "P2₁/c SrNb₂O₆(010) on Fm-3m PbTe(110)", "family": "junctions of semiconductors and insulators", "design": {"substrate": "PbTe", "film": "SrNb2O6", "fit": 1}, "method": "One abrupt interface between two stoichiometric slabs in vacuum, at 0 K, with the film strained to the substrate. Indices are on the axes of each space group's standard setting. Each crystal was relaxed beforehand in r²SCAN+rVV10 in VASP. The learned potential PET-MAD ranked its faces and endings, and with D3 chose the arrangement, and but for magnetic metals and some other magnets set the film's thinning and inner displacements and each slab's far face, which DFT holds as they are. r²SCAN+rVV10 in our DFT code (PAW, 480 eV, dipole correction) relaxed up to 6 Å on each side of the interface, and the same atoms of each slab alone, for up to three pairs of endings. The values are those of the pair with the highest work of separation less the cost of its two cuts, which is the potential's less what the bare slabs gain in DFT. Band edges are those of the unstrained bulk crystals in HSE06, plus any spin–orbit shift, lined up by the atoms' potentials in each slab's middle, and followed to the interface along any field there. The spin–orbit shifts of PbTe are HSE06's own, on that build. They're how far the whole zone's edges move, against the mean potential, when the coupling is turned on. The spin–orbit shifts of SrNb₂O₆ are from r²SCAN in VASP.", "check_against_measurements": {"summary": "The valence offsets were compared with published measurements on 103 pairs, whatever face was measured, and the conduction offsets on 40, many of them derived from measured gaps. They were 0.91 and 0.93 eV off (root mean square). Half of the valence offsets were within 0.38 eV, but 19 missed by over 1 eV, and the worst by 3.9 eV. Sorted afterwards, those with a face that is said to be made neutral by a partly filled plane, or with a warning of a field, did no better than predicting no change, and those with a gap of over 6 eV were about 1.2 eV off. The work and the dipole are unchecked. About a fifth of the library was added after this comparison: most of its magnets, ordered alloys and semimetals, every crystal of over 24 atoms, and those with Pr, Nd or a noble gas.", "properties": {"valence offset": {"bar": "missed, with a mean error in a change of 0.92 eV, against a bar of 0.35 and 1.76 for predicting no change", "least_change_taken_as_resolved": "0.95 eV"}, "conduction offset": {"bar": "missed, with a mean error in a change of 0.70 eV, against a bar of 0.35 and 1.42 for predicting no change", "least_change_taken_as_resolved": "0.95 eV"}}}, "known_limit": "Our DFT code often warns that a k-mesh, which is shifted off Γ, lacks the crystal's symmetry. For 107 bulk crystals with that warning, the HSE06 gaps were within 0.1 eV of VASP's. Its effect on the slabs is untested.", "warnings": ["Only those faces of SrNb₂O₆ that have small cells were tried, so it may have one of lower energy.", "Nothing tests how far the two crystals would react in time, or whether this interface could be grown. Other faces, endings or oxygen contents can give very different values."], "caution": "Some of these results are doubtful; see the notes after them.", "substrate": {"formula": "PbTe", "space_group": "Fm-3m", "lattice_lengths_A": [6.508, 6.508, 6.508], "face": "(110)", "cells_in_the_ending": 1, "outer_planes_before_relaxing": "PbTe, PbTe at 2.3 Å", "on_the_relaxed_bare_face": "each element's outermost atom lies at a depth of 0.0 Å for Te and 0.2 Å for Pb", "hse06_gap_eV": 0.2, "r2scan_rvv10_gap_without_spin_orbit_coupling_eV": 1.03, "spin_orbit_coupling_included": true, "bare_ionisation_energy_eV": 4.75, "bare_electron_affinity_eV": 4.54}, "film": {"formula": "SrNb2O6", "space_group": "P2_1/c", "lattice_lengths_A": [7.688, 5.586, 11.003], "face": "(010)", "cells_in_the_ending": 1, "outer_planes_before_relaxing": "O₂, O₃ at 0.4 Å, SrNb₂O at 1.0 Å, SrNb₂O at 1.4 Å", "on_the_relaxed_bare_face": "each element's outermost atom lies at a depth of 0.0 Å for O, 1.1 Å for Nb and 1.3 Å for Sr", "note": "The lattice lengths are the unstrained crystal's, and the bare levels the strained film's.", "hse06_gap_eV": 4.51, "r2scan_rvv10_gap_without_spin_orbit_coupling_eV": 3.51, "spin_orbit_coupling_included": true, "bare_ionisation_energy_eV": 7.71, "bare_electron_affinity_eV": 3.2}, "fit": "1 cell of SrNb₂O₆(010) on 3 of PbTe(110), with [100] along [1-1-2], in 89.8 Å² and 186 atoms; the film is strained by +3.8% and +2.4% in the plane and −2.7% along its normal", "values": {"valence_offset_eV": -3.47, "conduction_offset_eV": 0.84, "work_of_separation_J_per_m2": 0.51, "shortest_distance_across_A": 2.63, "interface_dipole_eV": -0.51, "alignment": "straddling (type I), with the lower conduction edge in PbTe and the higher valence edge in PbTe"}, "standard_errors": {}, "definitions": {"valence_offset_eV": "The film's valence edge less the substrate's.", "conduction_offset_eV": "The film's conduction edge less the substrate's.", "work_of_separation_J_per_m2": "The energy to part the interface into two relaxed slabs, with the film still strained.", "shortest_distance_across_A": "The shortest distance between an atom of the substrate and one of the film.", "interface_dipole_eV": "How far joining raises the film's levels against the substrate's, from where a common vacuum level puts them."}, "search": ["the learned potential PET-MAD, with D3's dispersion, relaxed 32 placings, and has a work of separation of 0.56 J/m² for this one", "PbTe ends, before relaxing and in one cell of its face, in PbTe, PbTe at 2.3 Å", "SrNb₂O₆ ends, before relaxing and in one cell of its face, in O₂, O₃ at 0.4 Å, SrNb₂O at 1.0 Å, SrNb₂O at 1.4 Å"], "other_endings": [], "bonding": "shortest distance across 2.63 Å (O–Pb, the film's atom first); contacts within 1.17 times their covalent radii and 0.7 Å of both atoms' shortest: Nb–Te 1.1 per nm² at 3.09 Å, Sr–Te 1.1 per nm² at 3.30 Å", "structure": {"cell_A": [[4.602, 6.508, 0.0], [-9.203, 6.508, 0.0], [0.0, 0.0, 56.0]], "symbols": "Pb Te Pb Te Pb Te Pb Te Pb Te Pb Te Pb Te Pb Te Pb Te Pb Te Pb Te Pb Te Pb Te Pb Te Pb Te Pb Te Pb Te Pb Te Pb Te Pb Te Pb Te Pb Te Pb Te Pb Te Pb Te Pb Te Pb Te Pb Te Pb Te Pb Te O O O O O Sr Nb O Nb Nb O Nb Sr O O O O O O O O O O Sr Nb O Nb Nb O Nb Sr O O O O O O O O O O Sr Nb O Nb Nb O Nb Sr O O O O O O O O O O Sr Nb O Nb Nb O Nb Sr O O O O O O O O O O Sr Nb O Nb Nb O Nb Sr O O O O O O O O O O Sr Nb O Nb Nb O Nb Sr O O O O O O O O O O Sr Nb O Nb Nb O Nb Sr O O O O O", "substrate_atoms": 60, "positions_from_the_learned_potential_A": [[-2.3, 9.92, 7.48], [-6.9, 6.44, 7.3], [-4.6, 6.51, 9.41], [-4.6, 9.74, 9.53], [-2.3, 9.76, 11.94], [-6.9, 6.51, 11.94], [4.6, 6.51, 14.24], [-4.6, 9.76, 14.24], [-2.3, 9.76, 16.54], [-2.3, 6.51, 16.54], [-4.6, 6.51, 18.84], [-4.6, 9.76, 18.84], [-2.3, 9.76, 21.14], [-6.9, 6.51, 21.14], [-4.6, 6.51, 23.44], [-4.6, 9.76, 23.44], [-2.37, 9.72, 25.98], [-2.32, 6.49, 25.85], [-4.59, 6.5, 27.79], [-4.64, 9.78, 28.08], [2.3, 3.42, 7.48], [2.3, 6.44, 7.3], [-4.6, 13.01, 9.41], [-0.0, 3.23, 9.53], [-6.9, 9.76, 11.94], [2.3, 6.51, 11.94], [0.0, 6.51, 14.24], [0.0, 3.25, 14.24], [-6.9, 9.76, 16.54], [-6.9, 6.51, 16.54], [0.0, 0.0, 18.84], [-0.0, 3.25, 18.84], [-6.9, 9.76, 21.14], [2.3, 6.51, 21.14], [0.0, 0.0, 23.44], [0.0, 3.25, 23.44], [2.3, 3.29, 25.84], [-6.85, 6.49, 25.77], [-0.01, 0.16, 27.88], [0.03, 3.21, 27.78], [-2.3, 3.42, 7.48], [-2.3, 6.44, 7.3], [-0.0, 6.51, 9.41], [-0.0, 9.74, 9.53], [-2.3, 3.25, 11.94], [-2.3, 6.51, 11.94], [-4.6, 6.51, 14.24], [-0.0, 9.76, 14.24], [-2.3, 3.25, 16.54], [2.3, 6.51, 16.54], [-0.0, 6.51, 18.84], [-4.6, 3.25, 18.84], [-2.3, 3.25, 21.14], [-2.3, 6.51, 21.14], [-0.0, 6.51, 23.44], [-0.0, 9.76, 23.44], [-2.34, 3.25, 25.93], [2.32, 6.5, 25.78], [0.42, 6.52, 28.91], [-0.14, 9.86, 28.13], [1.24, 8.26, 48.68], [-0.94, 5.21, 48.7], [-0.57, 2.4, 48.19], [-1.44, 9.88, 48.38], [-3.39, 7.11, 48.34], [-7.29, 7.09, 47.44], [2.74, 7.67, 47.63], [-3.34, 4.32, 47.46], [0.35, 4.31, 47.6], [-2.35, 5.92, 47.52], [1.58, 5.73, 47.48], [-0.07, 9.16, 47.51], [-3.65, 9.41, 47.34], [1.74, 2.97, 46.95], [4.21, 6.47, 46.95], [-0.89, 7.53, 46.93], [-0.67, 4.63, 46.15], [1.99, 8.31, 46.13], [-2.84, 11.53, 46.14], [-5.36, 7.91, 46.14], [-5.47, 10.67, 45.53], [-0.44, 9.95, 45.63], [-3.01, 6.24, 45.59], [0.61, 6.47, 45.01], [-4.66, 12.25, 45.1], [-3.1, 9.01, 44.97], [-6.87, 9.18, 45.05], [-4.14, 7.47, 44.71], [-7.93, 7.61, 44.93], [-1.79, 10.83, 44.66], [-2.56, 3.81, 44.7], [1.28, 3.94, 44.13], [3.17, 6.56, 44.09], [-5.47, 5.84, 44.15], [-5.64, 8.63, 43.66], [-3.54, 11.56, 43.66], [1.03, 8.29, 43.36], [-1.0, 5.42, 43.36], [-0.91, 2.61, 42.88], [-1.46, 9.85, 42.91], [-3.35, 7.21, 42.86], [-7.08, 6.98, 42.31], [2.82, 7.6, 42.35], [-3.33, 4.37, 42.3], [0.48, 4.25, 42.28], [-2.29, 5.87, 42.0], [1.52, 5.75, 41.98], [-0.03, 9.03, 41.94], [-3.94, 9.65, 41.98], [1.53, 2.92, 41.42], [-0.36, 0.28, 41.37], [-0.91, 7.51, 41.41], [-0.82, 4.7, 40.92], [1.75, 8.34, 40.92], [-2.85, 11.6, 40.65], [-5.42, 7.95, 40.64], [-5.51, 10.76, 40.16], [-4.96, 3.53, 40.2], [-3.07, 6.17, 40.15], [0.66, 6.4, 39.59], [-4.64, 12.28, 39.63], [-3.08, 9.01, 39.59], [-6.9, 9.12, 39.57], [-4.12, 7.51, 39.28], [-7.94, 7.63, 39.26], [-1.78, 10.86, 39.22], [-2.47, 3.72, 39.26], [1.25, 3.96, 38.71], [3.15, 6.59, 38.65], [-5.51, 5.87, 38.68], [-5.6, 8.68, 38.21], [-3.57, 11.54, 38.2], [1.03, 8.29, 37.93], [-1.0, 5.42, 37.93], [-0.91, 2.61, 37.45], [-1.46, 9.85, 37.48], [-3.35, 7.21, 37.43], [-7.08, 6.98, 36.87], [2.82, 7.6, 36.91], [-3.33, 4.37, 36.87], [0.48, 4.25, 36.85], [-2.29, 5.87, 36.57], [1.52, 5.75, 36.55], [-0.03, 9.03, 36.5], [-3.94, 9.65, 36.54], [1.53, 2.92, 35.99], [-0.36, 0.28, 35.94], [-0.91, 7.51, 35.97], [-0.82, 4.7, 35.49], [1.75, 8.34, 35.48], [-2.87, 11.6, 35.17], [-5.42, 7.99, 35.17], [-5.53, 10.78, 34.7], [-5.0, 3.55, 34.73], [-3.12, 6.19, 34.69], [0.68, 6.4, 34.21], [-4.64, 12.31, 34.21], [-3.09, 9.03, 33.97], [-6.89, 9.15, 34.16], [-4.15, 7.49, 33.8], [-7.95, 7.66, 33.83], [-1.78, 10.87, 33.75], [-2.47, 3.68, 33.89], [1.24, 3.99, 33.28], [3.15, 6.62, 33.22], [-5.53, 5.92, 33.24], [-5.64, 8.71, 32.72], [-3.58, 11.61, 32.71], [0.9, 8.35, 32.58], [-1.15, 5.52, 32.74], [-0.95, 2.66, 31.96], [-1.45, 10.02, 31.9], [-3.48, 7.23, 31.85], [-7.18, 7.09, 31.54], [2.9, 7.5, 31.42], [-3.4, 4.39, 31.39], [0.55, 4.11, 31.43], [-2.19, 5.85, 31.32], [1.52, 5.74, 31.11], [0.06, 9.08, 31.13], [-3.85, 9.63, 31.26], [1.57, 2.87, 30.69], [-0.3, 0.31, 30.52], [-1.04, 7.59, 30.59], [-0.9, 4.94, 30.18], [1.68, 8.24, 30.11]], "relaxed_positions_A": [[-2.3, 9.92, 7.48], [-6.9, 6.44, 7.3], [-4.6, 6.51, 9.41], [-4.6, 9.74, 9.53], [-2.3, 9.76, 11.94], [-6.9, 6.51, 11.94], [4.6, 6.51, 14.24], [-4.6, 9.76, 14.24], [-2.3, 9.76, 16.54], [-2.3, 6.51, 16.54], [-4.6, 6.51, 18.84], [-4.6, 9.76, 18.84], [-2.3, 9.76, 21.14], [-6.9, 6.51, 21.14], [-4.6, 6.51, 23.44], [-4.6, 9.76, 23.44], [-2.38, 9.76, 25.92], [-2.22, 6.51, 25.98], [-4.58, 6.62, 27.83], [-4.66, 9.76, 28.07], [2.3, 3.42, 7.48], [2.3, 6.44, 7.3], [-4.6, 13.01, 9.41], [-0.0, 3.23, 9.53], [-6.9, 9.76, 11.94], [2.3, 6.51, 11.94], [0.0, 6.51, 14.24], [0.0, 3.25, 14.24], [-6.9, 9.76, 16.54], [-6.9, 6.51, 16.54], [0.0, 0.0, 18.84], [0.0, 3.25, 18.84], [-6.9, 9.76, 21.14], [2.3, 6.51, 21.14], [0.0, 0.0, 23.44], [0.0, 3.25, 23.44], [2.25, 3.28, 25.81], [-6.82, 6.5, 25.79], [-0.05, 0.18, 27.88], [0.0, 3.19, 27.79], [-2.3, 3.42, 7.48], [-2.3, 6.44, 7.3], [-0.0, 6.51, 9.41], [-0.0, 9.74, 9.53], [-2.3, 3.25, 11.94], [-2.3, 6.51, 11.94], [-4.6, 6.51, 14.24], [0.0, 9.76, 14.24], [-2.3, 3.25, 16.54], [2.3, 6.51, 16.54], [0.0, 6.51, 18.84], [-4.6, 3.25, 18.84], [-2.3, 3.25, 21.14], [-2.3, 6.51, 21.14], [0.0, 6.51, 23.44], [0.0, 9.76, 23.44], [-2.32, 3.27, 25.88], [2.25, 6.51, 25.82], [0.14, 6.69, 28.33], [-0.14, 9.88, 28.1], [1.25, 8.25, 48.66], [-0.92, 5.2, 48.68], [-0.56, 2.39, 48.17], [-1.42, 9.86, 48.36], [-3.38, 7.1, 48.32], [-7.28, 7.08, 47.42], [2.75, 7.65, 47.62], [-3.33, 4.31, 47.45], [0.36, 4.29, 47.58], [-2.34, 5.91, 47.5], [1.59, 5.71, 47.47], [-0.06, 9.14, 47.49], [-3.64, 9.4, 47.33], [1.75, 2.95, 46.94], [4.23, 6.46, 46.93], [-0.88, 7.51, 46.91], [-0.66, 4.62, 46.13], [2.01, 8.3, 46.11], [-2.83, 11.51, 46.12], [-5.35, 7.9, 46.12], [-5.46, 10.65, 45.51], [-0.43, 9.93, 45.61], [-3.0, 6.22, 45.57], [0.62, 6.46, 45.0], [-4.65, 12.23, 45.08], [-3.09, 8.99, 44.95], [-6.86, 9.16, 45.03], [-4.12, 7.46, 44.69], [-7.91, 7.59, 44.91], [-1.78, 10.81, 44.64], [-2.55, 3.79, 44.68], [1.29, 3.93, 44.11], [3.19, 6.55, 44.07], [-5.46, 5.83, 44.13], [-5.62, 8.62, 43.64], [-3.53, 11.55, 43.64], [1.05, 8.27, 43.35], [-0.98, 5.41, 43.35], [-0.89, 2.6, 42.87], [-1.45, 9.83, 42.89], [-3.34, 7.19, 42.84], [-7.06, 6.96, 42.29], [2.84, 7.58, 42.33], [-3.32, 4.36, 42.29], [0.49, 4.24, 42.27], [-2.28, 5.85, 41.98], [1.53, 5.74, 41.96], [-0.02, 9.02, 41.92], [-3.93, 9.64, 41.96], [1.54, 2.9, 41.4], [-0.35, 0.27, 41.35], [-0.9, 7.5, 41.39], [-0.81, 4.69, 40.91], [1.77, 8.33, 40.9], [-2.84, 11.58, 40.63], [-5.41, 7.94, 40.63], [-5.5, 10.75, 40.15], [-4.95, 3.52, 40.18], [-3.06, 6.15, 40.13], [0.67, 6.39, 39.57], [-4.62, 12.27, 39.61], [-3.07, 8.99, 39.57], [-6.88, 9.11, 39.55], [-4.11, 7.49, 39.27], [-7.92, 7.61, 39.25], [-1.77, 10.84, 39.2], [-2.46, 3.71, 39.24], [1.27, 3.94, 38.69], [3.16, 6.57, 38.64], [-5.49, 5.85, 38.67], [-5.59, 8.66, 38.19], [-3.56, 11.53, 38.19], [1.05, 8.27, 37.91], [-0.98, 5.41, 37.91], [-0.89, 2.6, 37.43], [-1.45, 9.83, 37.46], [-3.34, 7.19, 37.41], [-7.06, 6.96, 36.85], [2.84, 7.58, 36.9], [-3.32, 4.36, 36.85], [0.49, 4.24, 36.83], [-2.28, 5.85, 36.55], [1.53, 5.74, 36.53], [-0.02, 9.02, 36.49], [-3.93, 9.64, 36.53], [1.54, 2.9, 35.97], [-0.35, 0.27, 35.92], [-0.9, 7.5, 35.96], [-0.81, 4.69, 35.47], [1.77, 8.33, 35.47], [-2.85, 11.58, 35.17], [-5.39, 7.98, 35.17], [-5.52, 10.77, 34.68], [-4.96, 3.53, 34.74], [-3.09, 6.17, 34.71], [0.72, 6.37, 34.13], [-4.61, 12.29, 34.17], [-3.05, 9.0, 34.01], [-6.87, 9.13, 34.12], [-4.11, 7.48, 33.8], [-7.92, 7.63, 33.82], [-1.74, 10.86, 33.73], [-2.43, 3.63, 33.82], [1.21, 3.93, 33.32], [3.22, 6.66, 33.23], [-5.5, 5.91, 33.25], [-5.61, 8.69, 32.72], [-3.54, 11.58, 32.7], [0.91, 8.34, 32.54], [-1.13, 5.46, 32.7], [-0.95, 2.63, 31.92], [-1.41, 10.01, 31.93], [-3.46, 7.19, 31.9], [-7.17, 7.1, 31.49], [2.89, 7.49, 31.38], [-3.38, 4.38, 31.33], [0.57, 4.17, 31.4], [-2.17, 5.81, 31.26], [1.59, 5.73, 31.35], [0.05, 9.01, 31.06], [-3.79, 9.58, 31.25], [1.61, 2.92, 30.7], [-0.3, 0.27, 30.49], [-1.15, 7.64, 30.55], [-0.83, 5.0, 30.15], [1.64, 8.14, 30.08]], "largest_force_eV_per_A": 0.06}, "notes_on_the_results": {"warnings": ["Spin–orbit coupling may close or invert PbTe's gap, so its edges may be out by a few tenths of an eV.", "The comparison with measurements had no search of the whole zone, and took every spin–orbit shift from r²SCAN, so it doesn't test how the edges of PbTe are found here."]}, "run_times": ["structure search with the learned potential PET-MAD and D3 (186 atoms): 524 s on 16 vCPUs (AMD EPYC).", "r²SCAN+rVV10 potentials and edges of a bulk crystal in our DFT code, 2 runs (2 to 36 atoms): 8 to 17 s each on 16 vCPUs (AMD EPYC, Intel Xeon).", "HSE06 band edges of a bulk crystal in our DFT code (2 atoms): 7 s on 16 vCPUs (AMD EPYC).", "HSE06 band edges of a bulk crystal in our DFT code (36 atoms): 12 s on 60 vCPUs (AMD EPYC).", "r²SCAN+rVV10 relaxation of a slab in our DFT code, 3 runs (60 to 186 atoms): 67 to 835 s each on 16 vCPUs (AMD EPYC, Intel Xeon).", "r²SCAN+rVV10 single point of a slab in our DFT code, 3 runs (60 to 186 atoms): 61 to 233 s each on 16 vCPUs (AMD EPYC).", "HSE06 band edges of PbTe, at listed points and over the zone, in our DFT code (2 atoms): 8 s on 16 vCPUs (AMD EPYC).", "HSE06 band edges of PbTe over the zone, without and with spin–orbit coupling, each started from r²SCAN, in our DFT code (2 atoms): 23 s on 16 vCPUs (Intel Xeon).", "HSE06 band edges of SrNb₂O₆, at listed points and over the zone, in our DFT code (36 atoms): 35 s on 16 vCPUs (AMD EPYC)."]}